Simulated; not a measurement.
{"material": "Pm-3m KHgF₃(100) on Pnma ThS₂(100)", "family": "junctions of semiconductors and insulators", "design": {"substrate": "ThS2", "film": "KHgF3", "fit": 1}, "method": "One abrupt interface between two stoichiometric slabs in vacuum, at 0 K, with the film strained to the substrate. Each crystal was relaxed beforehand in r²SCAN+rVV10 in VASP. The learned potential PET-MAD ranked its faces and endings, and with D3 chose the arrangement, and but for a ferromagnet set the film's thinning and inner displacements and each slab's far face, which DFT holds as they are. r²SCAN+rVV10 in our DFT code (PAW, 480 eV, dipole correction) relaxed up to 6 Å on each side of the interface, and the same atoms of each slab alone, for up to three pairs of endings. The values are those of the pair with the highest work of separation less what its two cuts cost in the potential. Band edges are those of the unstrained bulk crystals in HSE06, plus any spin–orbit shift from r²SCAN in VASP, lined up by the atoms' potentials in each slab's middle, and followed to the interface along any field there.", "check_against_measurements": {"summary": "The valence offsets were compared with published measurements on 103 pairs, whatever face was measured, and the conduction offsets on 40, many of them derived from measured gaps. They were 0.91 and 0.93 eV off (root mean square). Half of the valence offsets were within 0.38 eV, but 19 missed by over 1 eV, and the worst by 3.9 eV. Sorted afterwards, those with a face that is said to be made neutral by a partly filled plane, or with a warning of a field, did no better than predicting no change, and those with a gap of over 6 eV were about 1.2 eV off. The work and the dipole are unchecked. About a fifth of the library was added after this comparison: most of its magnets, ordered alloys and semimetals, every crystal of over 24 atoms, and those with Pr, Nd or a noble gas.", "properties": {"valence offset": {"bar": "missed, with a mean error in a change of 0.92 eV, against a bar of 0.35 and 1.76 for predicting no change", "least_change_taken_as_resolved": "0.95 eV"}, "conduction offset": {"bar": "missed, with a mean error in a change of 0.70 eV, against a bar of 0.35 and 1.42 for predicting no change", "least_change_taken_as_resolved": "0.95 eV"}}}, "warnings": ["Nothing tests whether the two crystals would react, or whether this interface could be grown. Other faces, endings or oxygen contents can give very different values."], "caution": "Some of these results are doubtful; see the notes after them.", "substrate": {"formula": "ThS2", "space_group": "Pnma", "lattice_lengths_A": [7.269, 4.285, 8.624], "face": "(100)", "cells_in_the_ending": 1, "outer_planes_before_relaxing": "S, S at 1.2 Å, Th₂ at 2.0 Å, S at 2.8 Å", "hse06_gap_eV": 1.65, "spin_orbit_coupling_included": true, "bare_ionisation_energy_eV": 6.94, "bare_electron_affinity_eV": 5.29}, "film": {"formula": "KHgF3", "space_group": "Pm-3m", "lattice_lengths_A": [4.51, 4.51, 4.51], "face": "(100)", "cells_in_the_ending": 1, "outer_planes_before_relaxing": "HgF₂, KF at 2.3 Å", "hse06_gap_eV": 2.17, "spin_orbit_coupling_included": true, "bare_ionisation_energy_eV": 7.22, "bare_electron_affinity_eV": 5.05}, "fit": "2 cells of KHgF₃(100) on 1 of ThS₂(100), with [010] along [010], in 37.0 Å² and 92 atoms; the film is strained by −4.4% and −5.0% in the plane and +4.5% along its normal", "values": {"valence_offset_eV": -1.22, "conduction_offset_eV": -0.71, "work_of_separation_J_per_m2": 2.25, "shortest_distance_across_A": 2.12, "interface_dipole_eV": -0.95, "alignment": "staggered (type II), with the lower conduction edge in KHgF₃ and the higher valence edge in ThS₂"}, "standard_errors": {}, "definitions": {"valence_offset_eV": "The film's valence edge less the substrate's.", "conduction_offset_eV": "The film's conduction edge less the substrate's.", "work_of_separation_J_per_m2": "The energy to part the interface into two relaxed slabs, with the film still strained.", "shortest_distance_across_A": "The shortest distance between an atom of the substrate and one of the film.", "interface_dipole_eV": "How far joining raises the film's levels against the substrate's, from where a common vacuum level puts them."}, "search": ["the learned potential PET-MAD, with D3's dispersion, relaxed 32 placings of 2 pairs of endings, and has a work of separation of 2.17 J/m² for this one", "ThS₂ ends, before relaxing and in one cell of its face, in S, S at 1.2 Å, Th₂ at 2.0 Å, S at 2.8 Å", "KHgF₃ ends, before relaxing and in one cell of its face, in HgF₂, KF at 2.3 Å"], "other_endings": ["in the same DFT with KHgF₃ ending in KF, HgF₂ at 2.3 Å, which ranks 1.26 J/m² behind: valence offset −2.39 eV, conduction offset −1.87 eV, dipole −3.34 eV and work of separation 0.99 J/m²"], "bonding": "shortest distance across 2.12 Å (F–Th, the film's atom first); contacts within 1.17 times their covalent radii and 0.7 Å of both atoms' shortest: F–Th 5.4 per nm² at 2.12–2.16 Å, Hg–S 5.4 per nm² at 2.32–2.47 Å", "structure": {"cell_A": [[4.285, 0.0, 0.0], [0.0, 8.624, 0.0], [0.0, 0.0, 61.44]], "symbols": "S S Th Th S S S S Th Th S S S S Th Th S S S S Th Th S S S S Th Th S S S S Th Th S S S S Th Th S S K F Hg F F K F Hg F F K F Hg F F K F Hg F F K F Hg F F K F Hg F F K F Hg F F K F Hg F F K F Hg F F K F Hg F F", "substrate_atoms": 42, "positions_from_the_learned_potential_A": [[1.07, 6.88, 6.71], [3.21, 4.22, 7.24], [1.07, 3.41, 8.64], [3.21, 7.22, 8.31], [1.07, 0.68, 8.9], [1.07, 5.78, 10.08], [3.21, 2.84, 10.59], [3.21, 8.03, 11.14], [1.07, 1.03, 11.97], [3.21, 5.38, 12.14], [1.07, 3.71, 12.83], [1.07, 7.2, 13.64], [3.21, 1.43, 14.06], [3.21, 4.92, 14.86], [1.07, 3.29, 15.66], [3.21, 7.6, 15.67], [1.07, 0.6, 16.47], [1.07, 5.74, 17.27], [3.21, 2.88, 17.69], [3.21, 8.02, 18.5], [1.07, 1.02, 19.29], [3.21, 5.33, 19.31], [1.07, 3.71, 20.1], [1.07, 7.2, 20.91], [3.21, 1.43, 21.33], [3.21, 4.92, 22.13], [1.07, 3.29, 22.93], [3.21, 7.6, 22.94], [1.07, 0.6, 23.74], [1.07, 5.74, 24.54], [3.21, 2.88, 24.96], [3.21, 8.02, 25.77], [1.07, 1.04, 26.53], [3.21, 5.35, 26.61], [1.07, 3.7, 27.34], [1.07, 7.14, 28.09], [3.21, 1.46, 28.55], [3.21, 4.88, 29.44], [1.06, 3.15, 30.17], [3.2, 7.64, 30.12], [1.06, 0.43, 31.13], [3.2, 2.77, 32.26], [0.92, 6.38, 54.52], [3.81, 4.21, 54.73], [3.26, 4.16, 52.49], [1.11, 3.77, 51.89], [2.99, 6.3, 52.98], [1.18, 6.23, 50.07], [3.29, 4.67, 50.2], [3.32, 4.29, 47.87], [1.18, 4.29, 47.87], [3.32, 6.44, 47.87], [1.18, 6.44, 45.52], [3.32, 4.29, 45.52], [3.32, 4.29, 43.16], [1.18, 4.29, 43.16], [3.32, 6.44, 43.16], [1.18, 6.44, 40.8], [3.32, 4.29, 40.8], [3.32, 4.29, 38.45], [1.18, 4.29, 38.45], [3.32, 6.44, 38.45], [1.16, 7.07, 36.07], [3.29, 6.18, 34.94], [3.25, 4.62, 33.65], [1.09, 4.82, 31.56], [3.21, 6.82, 32.09], [0.92, 2.07, 54.52], [3.81, 8.52, 54.73], [3.26, 8.48, 52.49], [1.11, 8.08, 51.89], [2.99, 1.99, 52.98], [1.18, 1.92, 50.07], [3.29, 0.36, 50.2], [3.32, 8.6, 47.87], [1.18, 8.6, 47.87], [3.32, 2.13, 47.87], [1.18, 2.13, 45.52], [3.32, 8.6, 45.52], [3.32, 8.6, 43.16], [1.18, 8.6, 43.16], [3.32, 2.13, 43.16], [1.18, 2.13, 40.8], [3.32, 8.6, 40.8], [3.32, 8.6, 38.45], [1.18, 8.6, 38.45], [3.32, 2.13, 38.45], [1.19, 2.1, 36.61], [3.32, 0.22, 36.1], [3.33, 1.11, 34.03], [1.17, 0.49, 34.46], [3.33, 3.21, 35.67]], "relaxed_positions_A": [[1.07, 6.88, 6.71], [3.21, 4.22, 7.24], [1.07, 3.41, 8.64], [3.21, 7.22, 8.31], [1.07, 0.68, 8.9], [1.07, 5.78, 10.08], [3.21, 2.84, 10.59], [3.21, 8.03, 11.14], [1.07, 1.03, 11.97], [3.21, 5.38, 12.14], [1.07, 3.71, 12.83], [1.07, 7.2, 13.64], [3.21, 1.43, 14.06], [3.21, 4.92, 14.86], [1.07, 3.29, 15.66], [3.21, 7.6, 15.67], [1.07, 0.6, 16.47], [1.07, 5.74, 17.27], [3.21, 2.88, 17.69], [3.21, 8.02, 18.5], [1.07, 1.02, 19.29], [3.21, 5.33, 19.31], [1.07, 3.71, 20.1], [1.07, 7.2, 20.91], [3.21, 1.43, 21.33], [3.21, 4.92, 22.13], [1.07, 3.29, 22.93], [3.21, 7.6, 22.94], [1.07, 0.6, 23.74], [1.07, 5.74, 24.54], [3.21, 2.88, 24.96], [3.21, 8.02, 25.77], [1.06, 1.03, 26.56], [3.19, 5.3, 26.58], [1.04, 3.69, 27.39], [1.01, 7.18, 28.13], [3.14, 1.45, 28.65], [3.17, 4.9, 29.4], [1.02, 3.27, 30.3], [3.12, 7.59, 30.08], [0.97, 0.42, 31.24], [3.14, 2.85, 32.32], [1.76, 6.62, 54.12], [4.65, 4.45, 54.33], [4.1, 4.41, 52.09], [1.94, 4.02, 51.5], [3.82, 6.55, 52.59], [2.01, 6.48, 49.67], [4.13, 4.92, 49.8], [4.16, 4.53, 47.48], [2.02, 4.53, 47.48], [4.16, 6.69, 47.48], [2.02, 6.69, 45.12], [4.16, 4.53, 45.12], [4.16, 4.53, 42.77], [2.02, 4.53, 42.77], [4.16, 6.69, 42.77], [2.02, 6.69, 40.41], [4.16, 4.53, 40.41], [4.16, 4.53, 38.05], [2.02, 4.53, 38.05], [4.16, 6.69, 38.05], [1.95, 6.93, 36.02], [4.13, 6.51, 34.54], [3.64, 4.76, 33.52], [1.04, 5.08, 31.47], [3.06, 6.84, 32.06], [1.76, 2.31, 54.12], [4.65, 8.76, 54.33], [4.1, 8.72, 52.09], [1.94, 8.33, 51.5], [3.82, 2.24, 52.59], [2.01, 2.17, 49.67], [4.13, 0.61, 49.8], [4.16, 8.84, 47.48], [2.02, 8.84, 47.48], [4.16, 2.37, 47.48], [2.02, 2.37, 45.12], [4.16, 8.84, 45.12], [4.16, 8.84, 42.77], [2.02, 8.84, 42.77], [4.16, 2.37, 42.77], [2.02, 2.37, 40.41], [4.16, 8.84, 40.41], [4.16, 8.84, 38.05], [2.02, 8.84, 38.05], [4.16, 2.37, 38.05], [2.08, 2.29, 35.99], [4.31, 0.58, 35.76], [4.26, 0.27, 33.49], [2.19, 0.17, 34.26], [4.23, 3.99, 35.73]], "largest_force_eV_per_A": 0.04}, "notes_on_the_results": {"known_limit": "The crystals have begun to react or mix, which the values include, where atoms have lost at least half of their shortest bonds to their own crystal and are bonded to the other: 1 F of KHgF₃ (from Hg to Th). Where a line on other endings gives only their values, their warnings weren't printed. Such an ending may have a field, charge in its bands, next to no gap or rearranged atoms, as about half of those in a test of junctions did.", "warnings": ["In the slab of KHgF₃, the elements' potentials have shifted from the bulk's by amounts that differ by 0.38 eV, and their mean places its edges.", "The interface has rearranged, moving an atom of F in KHgF₃ by 2.9 Å. The work includes that, and another search could end elsewhere."]}, "run_times": ["structure search with the learned potential PET-MAD and D3 (92 atoms): 336 s on 16 vCPUs (AMD EPYC).", "r²SCAN+rVV10 potentials and edges of a bulk crystal in our DFT code, 2 runs (5 to 12 atoms): 4 to 7 s each on 16 vCPUs (AMD EPYC).", "HSE06 band edges of a bulk crystal in our DFT code, 2 runs (5 to 12 atoms): 9 to 11 s each on 16 vCPUs (AMD EPYC, Intel Xeon).", "r²SCAN+rVV10 relaxation of a slab in our DFT code, 5 runs (42 to 92 atoms): 57 to 483 s each on 16 vCPUs (AMD EPYC, Intel Xeon).", "r²SCAN+rVV10 single point of a slab in our DFT code, 5 runs (42 to 92 atoms): 52 to 144 s each on 16 vCPUs (AMD EPYC, Intel Xeon)."]}